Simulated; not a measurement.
{"material": "Ibam SiS₂(010) on P-3m1 La₂O₂Se(01-11)", "family": "junctions of semiconductors and insulators", "design": {"substrate": "La2O2Se", "film": "SiS2", "fit": 1}, "method": "One abrupt interface between two stoichiometric slabs in vacuum, at 0 K, with the film strained to the substrate. Indices are on the axes of each space group's standard setting. Each crystal was relaxed beforehand in r²SCAN+rVV10 in VASP. The learned potential PET-MAD ranked its faces and endings, and with D3 chose the arrangement, and but for magnetic metals and some other magnets set the film's thinning and inner displacements and each slab's far face, which DFT holds as they are. r²SCAN+rVV10 in our DFT code (PAW, 480 eV, dipole correction) relaxed up to 6 Å on each side of the interface, and the same atoms of each slab alone, for up to three pairs of endings. The values are those of the pair with the highest work of separation less the cost of its two cuts, which is the potential's less what the bare slabs gain in DFT. Band edges are those of the unstrained bulk crystals in HSE06, plus any spin–orbit shift from r²SCAN in VASP, lined up by the atoms' potentials in each slab's middle, and followed to the interface along any field there.", "check_against_measurements": {"summary": "The valence offsets were compared with published measurements on 103 pairs, whatever face was measured, and the conduction offsets on 40, many of them derived from measured gaps. They were 0.91 and 0.93 eV off (root mean square). Half of the valence offsets were within 0.38 eV, but 19 missed by over 1 eV, and the worst by 3.9 eV. Sorted afterwards, those with a face that is said to be made neutral by a partly filled plane, or with a warning of a field, did no better than predicting no change, and those with a gap of over 6 eV were about 1.2 eV off. The work and the dipole are unchecked. About a fifth of the library was added after this comparison: most of its magnets, ordered alloys and semimetals, every crystal of over 24 atoms, and those with Pr, Nd or a noble gas.", "properties": {"valence offset": {"bar": "missed, with a mean error in a change of 0.92 eV, against a bar of 0.35 and 1.76 for predicting no change", "least_change_taken_as_resolved": "0.95 eV"}, "conduction offset": {"bar": "missed, with a mean error in a change of 0.70 eV, against a bar of 0.35 and 1.42 for predicting no change", "least_change_taken_as_resolved": "0.95 eV"}}}, "known_limit": "Our DFT code often warns that a k-mesh, which is shifted off Γ, lacks the crystal's symmetry. For 107 bulk crystals with that warning, the HSE06 gaps were within 0.1 eV of VASP's. Its effect on the slabs is untested.", "warnings": ["Nothing tests how far the two crystals would react in time, or whether this interface could be grown. Other faces, endings or oxygen contents can give very different values."], "substrate": {"formula": "La2O2Se", "space_group": "P-3m1", "lattice_lengths_A": [4.074, 4.074, 7.153], "face": "(01-11)", "cells_in_the_ending": 1, "outer_planes_before_relaxing": "O, La₂Se at 0.9 Å, O at 1.8 Å", "on_the_relaxed_bare_face": "each element's outermost atom lies at a depth of 0.0 Å for O, 0.5 Å for Se and 0.5 Å for La", "hse06_gap_eV": 3.26, "r2scan_rvv10_gap_without_spin_orbit_coupling_eV": 2.71, "spin_orbit_coupling_included": true, "bare_ionisation_energy_eV": 5.08, "bare_electron_affinity_eV": 1.82}, "film": {"formula": "SiS2", "space_group": "Ibam", "lattice_lengths_A": [5.58, 9.494, 5.525], "face": "(010)", "cells_in_the_ending": 1, "outer_planes_before_relaxing": "S₂, Si₂ at 1.1 Å, S₂ at 2.3 Å", "on_the_relaxed_bare_face": "each element's outermost atom lies at a depth of 0.0 Å for S and 1.1 Å for Si", "note": "The lattice lengths are the unstrained crystal's, and the bare levels the strained film's.", "hse06_gap_eV": 3.88, "r2scan_rvv10_gap_without_spin_orbit_coupling_eV": 3.13, "spin_orbit_coupling_included": false, "bare_ionisation_energy_eV": 6.93, "bare_electron_affinity_eV": 3.05}, "fit": "4 cells of SiS₂(010) on 4 of La₂O₂Se(01-11), with [101] along [2-1-10], in 130.0 Å² and 216 atoms; the film is strained by +3.9% and +1.5% in the plane and −3.4% along its normal", "values": {"valence_offset_eV": -2.14, "conduction_offset_eV": -1.53, "work_of_separation_J_per_m2": 0.31, "shortest_distance_across_A": 3.2, "interface_dipole_eV": -0.29, "alignment": "staggered (type II), with the lower conduction edge in SiS₂ and the higher valence edge in La₂O₂Se"}, "standard_errors": {}, "definitions": {"valence_offset_eV": "The film's valence edge less the substrate's.", "conduction_offset_eV": "The film's conduction edge less the substrate's.", "work_of_separation_J_per_m2": "The energy to part the interface into two relaxed slabs, with the film still strained.", "shortest_distance_across_A": "The shortest distance between an atom of the substrate and one of the film.", "interface_dipole_eV": "How far joining raises the film's levels against the substrate's, from where a common vacuum level puts them."}, "search": ["the learned potential PET-MAD, with D3's dispersion, relaxed 32 placings, and has a work of separation of 0.40 J/m² for this one", "La₂O₂Se ends, before relaxing and in one cell of its face, in O, La₂Se at 0.9 Å, O at 1.8 Å", "SiS₂ ends, before relaxing and in one cell of its face, in S₂, Si₂ at 1.1 Å, S₂ at 2.3 Å"], "other_endings": [], "bonding": "shortest distance across 3.20 Å (S–O, the film's atom first); contacts within 1.17 times their covalent radii and 0.7 Å of both atoms' shortest: S–La 6.2 per nm² at 3.23–3.58 Å", "structure": {"cell_A": [[-8.148, 0.0, 0.0], [0.0, -15.951, 0.0], [0.0, 0.0, 50.4]], "symbols": "O La Se La O O La Se La O O La Se La O O La Se La O O La Se La O O La Se La O O La Se La O O La Se La O O La Se La O O La Se La O O La Se La O O La Se La O O La Se La O O La Se La O O La Se La O O La Se La O O La Se La O O La Se La O O La Se La O O La Se La O O La Se La O O La Se La O O La Se La O O La Se La O S S Si Si S S S S Si Si S S S S Si Si S S S S Si Si S S S S Si Si S S S S Si Si S S S S Si Si S S S S Si Si S S S S Si Si S S S S Si Si S S S S Si Si S S S S Si Si S S S S Si Si S S S S Si Si S S S S Si Si S S S S Si Si S S", "substrate_atoms": 120, "positions_from_the_learned_potential_A": [[-2.04, -4.68, 7.36], [-4.08, -5.74, 7.88], [-4.08, -0.22, 7.84], [-2.04, -2.57, 8.27], [-4.07, -3.59, 9.04], [-4.08, -6.26, 10.22], [-2.04, -7.34, 10.98], [-2.04, -1.72, 11.17], [-4.07, -4.11, 11.34], [-2.04, -5.19, 12.06], [-2.04, -7.81, 13.39], [-2.04, -0.92, 14.17], [-4.07, -3.29, 14.31], [-2.04, -5.66, 14.45], [-4.07, -6.75, 15.23], [-2.04, -1.4, 16.55], [-4.07, -2.49, 17.33], [-2.04, -4.85, 17.47], [-4.07, -7.22, 17.62], [-4.07, -0.33, 18.39], [-4.06, -2.93, 19.7], [-2.03, -4.01, 20.46], [-4.07, -6.39, 20.61], [-4.06, -0.78, 20.81], [-2.02, -1.87, 21.56], [-2.02, -4.53, 22.77], [-4.06, -5.54, 23.57], [-6.15, -7.91, 23.82], [-2.0, -2.38, 23.93], [-4.05, -3.42, 24.43], [-0.0, -12.65, 7.36], [-2.04, -13.71, 7.88], [-2.04, -8.2, 7.84], [-0.0, -10.55, 8.27], [-2.04, -11.57, 9.04], [-2.04, -14.23, 10.22], [-0.0, -15.32, 10.98], [-0.0, -9.7, 11.17], [-2.04, -12.09, 11.34], [-8.15, -13.16, 12.06], [-0.0, -15.79, 13.39], [-8.15, -8.9, 14.17], [-2.04, -11.27, 14.31], [-0.0, -13.64, 14.45], [-2.04, -14.72, 15.23], [-0.0, -9.38, 16.55], [-2.04, -10.46, 17.33], [-8.15, -12.83, 17.47], [-2.04, -15.2, 17.62], [-2.04, -8.31, 18.39], [-2.05, -10.9, 19.69], [-0.01, -11.99, 20.44], [-2.04, -14.37, 20.6], [-2.05, -8.75, 20.8], [-0.01, -9.84, 21.52], [-0.01, -12.51, 22.73], [-2.04, -13.51, 23.53], [-4.02, -15.89, 23.88], [-0.03, -10.34, 23.88], [-2.08, -11.37, 24.35], [-6.11, -4.68, 7.36], [-0.01, -5.74, 7.88], [-0.0, -0.22, 7.84], [-6.11, -2.57, 8.27], [-0.0, -3.59, 9.04], [-0.0, -6.26, 10.22], [-6.11, -7.34, 10.98], [-6.11, -1.72, 11.17], [-0.0, -4.11, 11.34], [-6.11, -5.19, 12.06], [-6.11, -7.81, 13.39], [-6.11, -0.92, 14.17], [-8.15, -3.29, 14.31], [-6.11, -5.66, 14.45], [-8.15, -6.75, 15.23], [-6.11, -1.4, 16.55], [-8.15, -2.49, 17.33], [-6.11, -4.85, 17.47], [-0.0, -7.22, 17.62], [-8.15, -0.33, 18.39], [-8.14, -2.93, 19.7], [-6.1, -4.01, 20.45], [-0.0, -6.39, 20.6], [-8.14, -0.78, 20.81], [-6.09, -1.86, 21.53], [-6.08, -4.53, 22.75], [-8.14, -5.54, 23.54], [-2.07, -7.9, 23.9], [-6.08, -2.36, 23.89], [-8.09, -3.42, 24.41], [-4.08, -12.65, 7.36], [-6.12, -13.71, 7.88], [-6.11, -8.2, 7.84], [-4.08, -10.55, 8.27], [-6.11, -11.57, 9.04], [-6.11, -14.23, 10.22], [-4.08, -15.32, 10.98], [-4.08, -9.7, 11.17], [-6.11, -12.09, 11.34], [-4.07, -13.16, 12.06], [-4.07, -15.79, 13.39], [-4.07, -8.9, 14.17], [-6.11, -11.27, 14.31], [-4.07, -13.64, 14.45], [-6.11, -14.72, 15.23], [-4.07, -9.38, 16.55], [-6.11, -10.46, 17.33], [-4.07, -12.83, 17.47], [-6.11, -15.2, 17.62], [-6.11, -8.31, 18.39], [-6.12, -10.91, 19.69], [-4.08, -11.99, 20.45], [-6.11, -14.37, 20.6], [-6.12, -8.75, 20.8], [-4.08, -9.84, 21.53], [-4.1, -12.51, 22.74], [-6.12, -13.52, 23.54], [-8.12, -15.87, 23.9], [-4.12, -10.34, 23.89], [-6.15, -11.4, 24.4], [-3.07, -15.76, 43.04], [-3.51, -3.44, 43.04], [-5.33, -3.62, 41.91], [-3.29, -1.63, 41.91], [-1.46, -1.45, 40.8], [-5.12, -1.8, 40.8], [-3.09, -3.78, 38.31], [-3.49, -15.42, 38.31], [-5.33, -15.58, 37.22], [-7.36, -1.62, 37.21], [-5.52, -1.46, 36.12], [-1.06, -1.79, 36.12], [-3.09, -15.74, 33.72], [-3.49, -3.46, 33.72], [-5.33, -3.62, 32.63], [-3.29, -1.62, 32.63], [-1.45, -1.46, 31.53], [-5.13, -1.79, 31.54], [-3.17, -3.8, 29.16], [-3.55, -15.42, 29.17], [-1.37, -3.49, 28.04], [-3.32, -5.57, 27.98], [-5.63, -1.42, 26.99], [-5.12, -5.88, 26.85], [-3.07, -7.79, 43.04], [-3.51, -11.41, 43.04], [-5.33, -11.6, 41.91], [-3.29, -9.6, 41.91], [-1.46, -9.43, 40.8], [-5.12, -9.78, 40.8], [-3.09, -11.76, 38.31], [-3.49, -7.45, 38.31], [-5.33, -7.61, 37.22], [-7.36, -9.6, 37.21], [-5.52, -9.44, 36.12], [-1.06, -9.76, 36.12], [-3.09, -7.77, 33.72], [-3.49, -11.43, 33.72], [-5.33, -11.6, 32.63], [-3.29, -9.6, 32.63], [-1.45, -9.44, 31.53], [-5.13, -9.76, 31.54], [-3.02, -11.77, 29.16], [-3.39, -7.39, 29.1], [-1.18, -11.67, 28.08], [-3.29, -13.6, 28.08], [-5.34, -9.6, 27.13], [-5.16, -13.69, 26.99], [-7.14, -3.8, 43.04], [-7.58, -7.43, 43.04], [-1.25, -7.61, 41.91], [-7.37, -5.61, 41.91], [-5.54, -5.44, 40.8], [-1.04, -5.79, 40.8], [-7.17, -7.77, 38.31], [-7.56, -3.46, 38.31], [-1.25, -3.62, 37.22], [-3.29, -5.61, 37.21], [-1.45, -5.45, 36.12], [-5.13, -5.78, 36.12], [-7.17, -3.78, 33.72], [-7.56, -7.45, 33.72], [-1.25, -7.61, 32.63], [-7.36, -5.61, 32.63], [-5.52, -5.45, 31.53], [-1.06, -5.78, 31.54], [-7.1, -7.81, 29.12], [-7.65, -3.44, 29.09], [-5.24, -7.67, 28.05], [-7.24, -9.7, 28.13], [-1.58, -5.22, 26.75], [-0.9, -9.86, 26.96], [-7.14, -11.78, 43.04], [-7.58, -15.4, 43.04], [-1.25, -15.58, 41.91], [-7.37, -13.59, 41.91], [-5.54, -13.42, 40.8], [-1.04, -13.76, 40.8], [-7.17, -15.74, 38.31], [-7.56, -11.43, 38.31], [-1.25, -11.6, 37.22], [-3.29, -13.59, 37.21], [-1.45, -13.43, 36.12], [-5.13, -13.75, 36.12], [-7.17, -11.76, 33.72], [-7.56, -15.42, 33.72], [-1.25, -15.58, 32.63], [-7.36, -13.59, 32.63], [-5.52, -13.43, 31.53], [-1.06, -13.75, 31.54], [-7.19, -15.69, 29.22], [-7.52, -11.52, 29.24], [-5.39, -15.53, 28.08], [-7.46, -1.54, 28.1], [-1.42, -13.53, 26.99], [-1.23, -1.57, 27.1]], "relaxed_positions_A": [[-2.04, -4.68, 7.36], [-4.08, -5.74, 7.88], [-4.08, -0.22, 7.84], [-2.04, -2.57, 8.27], [-4.07, -3.59, 9.04], [-4.08, -6.26, 10.22], [-2.04, -7.34, 10.98], [-2.04, -1.72, 11.17], [-4.07, -4.11, 11.34], [-2.04, -5.19, 12.06], [-2.04, -7.81, 13.39], [-2.04, -0.92, 14.17], [-4.07, -3.29, 14.31], [-2.04, -5.66, 14.45], [-4.07, -6.75, 15.23], [-2.04, -1.4, 16.55], [-4.07, -2.49, 17.33], [-2.04, -4.85, 17.47], [-4.07, -7.22, 17.62], [-4.07, -0.33, 18.39], [-4.07, -2.94, 19.72], [-2.03, -4.03, 20.47], [-4.07, -6.41, 20.62], [-4.06, -0.8, 20.82], [-2.03, -1.89, 21.58], [-2.03, -4.57, 22.79], [-4.07, -5.59, 23.58], [-6.16, -7.94, 23.9], [-2.01, -2.43, 23.94], [-4.05, -3.48, 24.48], [-0.0, -12.65, 7.36], [-2.04, -13.71, 7.88], [-2.04, -8.2, 7.84], [-0.0, -10.55, 8.27], [-2.04, -11.57, 9.04], [-2.04, -14.23, 10.22], [-0.0, -15.32, 10.98], [-0.0, -9.7, 11.17], [-2.04, -12.09, 11.34], [-8.15, -13.16, 12.06], [0.0, -15.79, 13.39], [-8.15, -8.9, 14.17], [-2.04, -11.27, 14.31], [0.0, -13.64, 14.45], [-2.04, -14.72, 15.23], [0.0, -9.38, 16.55], [-2.04, -10.46, 17.33], [-8.15, -12.83, 17.47], [-2.04, -15.2, 17.62], [-2.04, -8.31, 18.39], [-2.05, -10.92, 19.71], [-0.01, -12.01, 20.46], [-2.04, -14.39, 20.62], [-2.05, -8.78, 20.82], [-0.02, -9.86, 21.55], [-0.02, -12.55, 22.78], [-2.05, -13.56, 23.56], [-4.03, -15.93, 23.95], [-0.03, -10.39, 23.9], [-2.08, -11.43, 24.43], [-6.11, -4.68, 7.36], [-0.01, -5.74, 7.88], [-0.0, -0.22, 7.84], [-6.11, -2.57, 8.27], [-0.0, -3.59, 9.04], [-0.0, -6.26, 10.22], [-6.11, -7.34, 10.98], [-6.11, -1.72, 11.17], [-0.0, -4.11, 11.34], [-6.11, -5.19, 12.06], [-6.11, -7.81, 13.39], [-6.11, -0.92, 14.17], [-8.15, -3.29, 14.31], [-6.11, -5.66, 14.45], [-8.15, -6.75, 15.23], [-6.11, -1.4, 16.55], [-8.15, -2.49, 17.33], [-6.11, -4.85, 17.47], [0.0, -7.22, 17.62], [-8.15, -0.33, 18.39], [-8.15, -2.94, 19.72], [-6.11, -4.04, 20.46], [-0.01, -6.41, 20.62], [-8.14, -0.8, 20.82], [-6.1, -1.88, 21.56], [-6.1, -4.57, 22.78], [-8.15, -5.59, 23.57], [-2.08, -7.94, 23.97], [-6.08, -2.42, 23.92], [-8.1, -3.48, 24.47], [-4.08, -12.65, 7.36], [-6.12, -13.71, 7.88], [-6.11, -8.2, 7.84], [-4.08, -10.55, 8.27], [-6.11, -11.57, 9.04], [-6.11, -14.23, 10.22], [-4.08, -15.32, 10.98], [-4.08, -9.7, 11.17], [-6.11, -12.09, 11.34], [-4.07, -13.16, 12.06], [-4.07, -15.79, 13.39], [-4.07, -8.9, 14.17], [-6.11, -11.27, 14.31], [-4.07, -13.64, 14.45], [-6.11, -14.72, 15.23], [-4.07, -9.38, 16.55], [-6.11, -10.46, 17.33], [-4.07, -12.83, 17.47], [-6.11, -15.2, 17.62], [-6.11, -8.31, 18.39], [-6.12, -10.92, 19.71], [-4.08, -12.01, 20.46], [-6.11, -14.39, 20.63], [-6.12, -8.77, 20.81], [-4.09, -9.86, 21.57], [-4.1, -12.55, 22.78], [-6.12, -13.57, 23.57], [-8.12, -15.91, 23.98], [-4.12, -10.39, 23.92], [-6.15, -11.46, 24.47], [-3.06, -15.78, 43.06], [-3.5, -3.45, 43.06], [-5.32, -3.64, 41.93], [-3.28, -1.64, 41.93], [-1.46, -1.47, 40.82], [-5.11, -1.82, 40.82], [-3.09, -3.8, 38.33], [-3.48, -15.44, 38.33], [-5.32, -15.6, 37.24], [-7.36, -1.64, 37.23], [-5.52, -1.48, 36.14], [-1.05, -1.8, 36.14], [-3.09, -15.76, 33.74], [-3.48, -3.47, 33.74], [-5.32, -3.64, 32.65], [-3.28, -1.64, 32.64], [-1.44, -1.48, 31.55], [-5.12, -1.8, 31.55], [-3.16, -3.82, 29.15], [-3.54, -15.43, 29.15], [-1.34, -3.53, 28.05], [-3.3, -5.6, 27.97], [-5.61, -1.46, 26.99], [-5.1, -5.88, 26.83], [-3.06, -7.81, 43.06], [-3.5, -11.43, 43.06], [-5.32, -11.61, 41.93], [-3.28, -9.62, 41.93], [-1.46, -9.45, 40.82], [-5.11, -9.79, 40.82], [-3.09, -11.77, 38.33], [-3.48, -7.46, 38.33], [-5.32, -7.62, 37.24], [-7.36, -9.62, 37.23], [-5.52, -9.46, 36.14], [-1.05, -9.78, 36.14], [-3.09, -7.78, 33.74], [-3.48, -11.45, 33.74], [-5.32, -11.61, 32.65], [-3.28, -9.62, 32.64], [-1.44, -9.46, 31.55], [-5.12, -9.78, 31.55], [-3.02, -11.79, 29.13], [-3.4, -7.42, 29.09], [-1.17, -11.68, 28.05], [-3.28, -13.62, 28.05], [-5.35, -9.62, 27.1], [-5.15, -13.7, 26.97], [-7.14, -3.82, 43.06], [-7.58, -7.44, 43.06], [-1.25, -7.62, 41.93], [-7.36, -5.63, 41.93], [-5.53, -5.46, 40.82], [-1.03, -5.8, 40.82], [-7.16, -7.78, 38.33], [-7.55, -3.47, 38.33], [-1.25, -3.64, 37.24], [-3.28, -5.63, 37.23], [-1.44, -5.47, 36.14], [-5.12, -5.79, 36.14], [-7.16, -3.8, 33.74], [-7.55, -7.46, 33.74], [-1.25, -7.62, 32.65], [-7.36, -5.63, 32.64], [-5.52, -5.47, 31.55], [-1.05, -5.79, 31.55], [-7.09, -7.81, 29.09], [-7.63, -3.44, 29.11], [-5.23, -7.69, 28.01], [-7.24, -9.71, 28.1], [-1.52, -5.27, 26.79], [-0.91, -9.85, 26.95], [-7.14, -11.79, 43.06], [-7.58, -15.42, 43.06], [-1.25, -15.6, 41.93], [-7.36, -13.61, 41.93], [-5.53, -13.43, 40.82], [-1.03, -13.78, 40.82], [-7.16, -15.76, 38.33], [-7.55, -11.45, 38.33], [-1.25, -11.61, 37.24], [-3.28, -13.6, 37.23], [-1.44, -13.44, 36.14], [-5.12, -13.77, 36.14], [-7.16, -11.77, 33.74], [-7.55, -15.44, 33.74], [-1.25, -15.6, 32.65], [-7.36, -13.6, 32.64], [-5.52, -13.44, 31.55], [-1.05, -13.77, 31.55], [-7.18, -15.69, 29.18], [-7.52, -11.53, 29.21], [-5.37, -15.56, 28.04], [-7.45, -1.56, 28.09], [-1.41, -13.55, 26.99], [-1.22, -1.61, 27.11]], "largest_force_eV_per_A": 0.07}, "run_times": ["structure search with the learned potential PET-MAD and D3 (216 atoms): 572 s on 16 vCPUs (AMD EPYC).", "r²SCAN+rVV10 potentials and edges of a bulk crystal in our DFT code, 2 runs (5 to 6 atoms): 4 to 5 s each on 16 vCPUs (AMD EPYC).", "HSE06 band edges of a bulk crystal in our DFT code, 2 runs (5 to 6 atoms): 7 s each on 16 vCPUs (AMD EPYC).", "r²SCAN+rVV10 relaxation of a slab in our DFT code, 3 runs (96 to 216 atoms): 44 to 730 s each on 16 vCPUs (AMD EPYC, Intel Xeon).", "r²SCAN+rVV10 single point of a slab in our DFT code, 3 runs (96 to 216 atoms): 47 to 563 s each on 16 vCPUs (Intel Xeon)."]}